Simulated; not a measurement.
{"formula": "Y2RhIrSi2", "space_group": "Pmc2_1", "property": "orbital make-up of the electronic states", "method": {"name": "r²SCAN, with Löwdin's projections of the states", "program": "our DFT code", "known_error": "In our tests on 61 crystals, our DFT code and VASP agreed within 0.05 eV on a centre and 1 point on a share nine times in ten, but another choice of orbitals often changes a share by 10 to 60% of itself, and typically moves a centre by 0.1 eV, or by 0.3 for an early metal's d and 0.7 for a metal's p."}, "notes": ["Our DFT code projects the states on free atoms' orbitals, made orthogonal by Löwdin's method, and our own script averages over energy, so counts and shares are approximate.", "A shell's centre is the mean energy of the middle 80% of its filled states, over all its element's atoms, and its marks are the means around their 10% and 90% points. Its count includes its share of the bonds, so a formally empty shell has one too.", "Energies are from the Fermi level, and states are counted down to −12 eV, or −17 for Y 4d and Si 3p. A shell may have gaps between its marks, so its centre is a mean and needn't be a level. Weight in a distant band can pull a mark far out, and the centre too.", "Densities of states are of both spins, and are converged to about 5%, except beside narrow peaks and in dips. Those at the Fermi level are averaged over about 0.1 eV, so beside a steep edge they take in its tail.", "The rest of the states lies in shells that aren't named, such as most elements' outer s, or in no orbital, as between the atoms. Most metals' empty p shells aren't projected on, so their neighbours' counts and shares take in part of that weight.", "The d shell of Y is wide enough to take in part of the neighbours' states, so its weight in the filled states and at the Fermi level can be too high.", "These states are calculated without spin–orbit coupling, which would split Ir 5d."], "structure": {"cell": {"a": 4.231, "b": 7.406, "c": 6.875}, "sites": [["Y", "2a", 0, 0.0614, 0.0002], ["Y", "2b", 0.5, 0.4396, 0], ["Rh", "2a", 0, 0.3169, 0.3477], ["Ir", "2b", 0.5, 0.1828, 0.6552], ["Si", "2a", 0, 0.353, 0.7011], ["Si", "2b", 0.5, 0.1412, 0.2992]], "relaxed_in": "r²SCAN", "starting_structure": "a guess, made by putting other elements into another crystal's structure, and relaxing or resizing it with learned potentials"}, "values": {"filled_shells": {"Y 4d": {"electrons_per_atom": 2.1, "centre_eV": -2.7, "lower_mark_eV": -7.2, "upper_mark_eV": -0.5}, "Rh 4d": {"electrons_per_atom": 8.4, "centre_eV": -2.91, "lower_mark_eV": -4.7, "upper_mark_eV": -1.3}, "Ir 5d": {"electrons_per_atom": 8.0, "centre_eV": -3.24, "lower_mark_eV": -5.1, "upper_mark_eV": -1.4}, "Si 3p": {"electrons_per_atom": 2.9, "centre_eV": -3.44, "lower_mark_eV": -5.4, "upper_mark_eV": -0.7}}, "states_at_the_fermi_level_per_eV_per_atom": 0.36, "mean_states_per_eV_per_atom_in_ranges_from_the_fermi_level": {"−1.5 to 0 eV": 0.56, "−0.3 to 0 eV": 0.44, "0 to 0.3 eV": 0.4, "0 to 1.5 eV": 0.47}, "shares_at_the_fermi_level_percent": {"Y 4d": 38, "Si 3p": 23, "Rh 4d": 15, "Ir 5d": 14, "the rest": 10}, "states_at_the_fermi_level_per_eV_per_atom_of_its_element": {"Y 4d": 0.4, "Rh 4d": 0.33, "Ir 5d": 0.3, "Si 3p": 0.25}}, "ground_state": {"method": "r²SCAN", "program": "our DFT code", "energy_above_hull_meV_per_atom": 0, "magnetic_order": "none"}, "notes_on_the_results": {"notes": ["Within 1.5 eV of the Fermi level the density of states, per eV and atom and averaged over about 0.1 eV, is highest (0.84) at −0.90 eV. Within 1.5 eV of the Fermi level it is lowest (0.36) at −0.50 eV."]}, "run_times": {"this_property": ["Our DFT code, r²SCAN single point with density of states (12 atoms, 225 k-points, 1,440-point k-mesh for the density of states): 58 s on 16 vCPUs (AMD EPYC)."]}}